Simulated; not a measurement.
{"title": "Diffusion of Sn through Ti₅Si₃, as an interstitial", "series": ["Guests in Ti₅Si₃, between the sites", "Sn in silicides, between the sites"], "method": "Plane-wave PAW DFT in our DFT code, in a neutral periodic cell of the ideal crystal, of fixed size, at 0 K, with no zero-point energy or spin–orbit coupling. The learned potential PET-OMat-S 1.0 proposed starting structures, and gives none of the values. r²SCAN relaxed them with quicker settings: a 2×2×2 k-mesh, a smearing of 0.2 eV, coarser grids, larger cores for a host's late metals, and plane waves that fade out around 390 eV. r²SCAN's energies are single points at those structures, on a 5×5×5 mesh (interpolated from a coarser one) with that cutoff at 390 eV and a search for lower electronic and magnetic states, and are extrapolated from a smearing of 0.1 eV to none. PBEsol, RPBE and optB86b-vdW gave single points on the coarse mesh, with spin only where r²SCAN has moments and with those structures stretched to each one's own lattice, and take r²SCAN's correction for the mesh.", "search": "The potential found 20 forms and tried 65 paths between them. r²SCAN then made 22 relaxations, screened the saddles that could matter by single points, and made 8 climbing-image elastic bands, from bent starts. No saddle's vibrations were calculated. The search lets the guest push out a host atom that stays near, but adds no other defect to the ideal crystal. This is diffusion through the perfect lattice, while in a real film grain boundaries are often much faster.", "definitions": "The migration barrier is the highest saddle of the lowest path found on which the guest can travel without end, over the defect's lowest form. The highest saddle over the guest's own element is the solution energy plus the barrier. The guest comes from white (β) Sn. A relaxation volume is by how much the defect would swell the crystal at a fixed shape (which the bulk modulus also assumes), and directions are on the conventional cell's three axes.", "known_errors": "Interstitials' barriers in compounds haven't been checked against measurements. In tests, a final mesh 1.6 times as dense moved 9 barriers by 0.01 eV on average (0.4% of their size, and 0.03 eV at most), and 21 vacancies' formation energies by 0.03 eV on average (1.4% of their size, and 0.13 eV at most). Cells of twice the size moved 14 barriers by 0.09 eV on average (3.0% of their size, and 0.39 eV at most), and 12 vacancies' formation energies by 0.07 eV on average (2.3% of their size, and 0.29 eV at most). VASP in our DFT code's place moved 7 barriers by 0.01 eV on average (0.3% of their size, and 0.02 eV at most), and 4 vacancies' formation energies by 0.01 eV on average (0.3% of their size, and 0.02 eV at most). The search can miss a lower path or form. Of 53 routes that a test searched again, twice as hard and with other potentials, 4 ended with a saddle or a resting form over 0.1 eV lower, and 2 with one that much higher, by up to 23% of the barrier. ", "doubts": ["Some of these results are doubtful; see the notes after them."], "host": {"name": "Ti₅Si₃", "structure": "Mn₅Si₃ type", "space_group": "P6_3/mcm (193)", "r²SCAN lattice constants, Å": [7.444, 7.444, 5.113], "r²SCAN bulk modulus, GPa": 148, "supercell": "144 sites, at least 12.89 Å from their images", "formation energy, eV per atom": {"r²SCAN": -0.81, "PBEsol": -0.84, "RPBE": -0.75, "optB86b-vdW": -0.78}, "r²SCAN chemical potentials, in eV from the pure elements'": {"Ti-rich": {"Ti": 0.0, "Si": -2.17}, "Si-rich": {"Ti": -1.3, "Si": 0.0}}}, "values": {"migration barrier, eV": {"r²SCAN": 2.94, "PBEsol": 2.87, "RPBE": 2.84, "optB86b-vdW": 2.83}, "solution energy, eV": {"r²SCAN": 1.03, "PBEsol": 0.85, "RPBE": 1.06, "optB86b-vdW": 0.87}, "highest saddle over the guest's own element, eV": {"r²SCAN": 3.97, "PBEsol": 3.72, "RPBE": 3.9, "optB86b-vdW": 3.7}, "directions": "That barrier is for travel along [0 0 1] or any equivalent.", "migration barrier in all three dimensions (an upper bound), eV": {"r²SCAN": 5.72, "PBEsol": 5.67, "RPBE": 5.42, "optB86b-vdW": 5.57}, "with the guest never resting on a host atom's site": {"lowest such form over the lowest of all, eV": {"r²SCAN": 1.25, "PBEsol": 1.18, "RPBE": 1.17, "optB86b-vdW": 1.16}, "migration barrier from that form, eV": {"r²SCAN": 1.69, "PBEsol": 1.69, "RPBE": 1.66, "optB86b-vdW": 1.66}}, "agreement": "r²SCAN, PBEsol, RPBE and optB86b-vdW put the migration barrier from 2.83 to 2.94 eV, a spread of 4% of r²SCAN's value."}, "rates": {"about": "Each is log₁₀ of a rate in s⁻¹, as ν exp(−E/kT) with that functional's energy. ν is 3.2 THz, the frequency in a sine-shaped well of the limiting hop's r²SCAN height, length and mass. That leaves out the entropy and the number of equivalent hops, which can add two or more decades, and an error of 0.1 eV is 0.75 decades at 400 °C.", "one interstitial's passages over the highest saddle": {"100 °C": {"r²SCAN": -27.2, "PBEsol": -26.3, "RPBE": -25.8, "optB86b-vdW": -25.7}, "400 °C": {"r²SCAN": -9.5, "PBEsol": -9.0, "RPBE": -8.7, "optB86b-vdW": -8.7}, "800 °C": {"r²SCAN": -1.3, "PBEsol": -1.0, "RPBE": -0.8, "optB86b-vdW": -0.8}}}, "the lowest form, in r²SCAN": {"form": "The guest is on a site of Si, 0.01 Å from its centre. An atom of Si (3.1 Å from the guest) lies off the sites, 2.42 Å from an atom of Ti.", "guest's nearest atoms' distances, Å": {"Ti": [2.69, 2.69, 2.72, 2.72, 2.72, 2.72, 2.79, 2.89, 2.92], "Si": [3.02, 3.02, 3.15]}, "guest's moment, μB": 0.0, "relaxation volume, Å³": 22.2, "atoms around the guest (x y z from it, Å)": "Ti -0.55 -2.63 -0.12; Ti 2.56 -0.84 -0.12; Ti 1.52 1.84 1.30; Ti -2.36 -0.39 1.30; Ti -2.35 -0.40 -1.32; Ti 1.52 1.84 -1.32; Ti -1.40 2.42 -0.02; Ti 0.54 -0.94 -2.68; Ti 0.49 -0.84 2.76; Si -0.82 1.42 2.53; Si -0.80 1.39 -2.55; Si 1.44 -2.50 1.26"}, "the highest saddle, in r²SCAN": {"on a hop in which": "the guest moves 2.56 Å", "guest's nearest atoms' distances, Å": {"Ti": [2.43, 2.43, 2.43, 3.14, 3.14, 3.14, 3.14, 3.14, 3.14], "Si": [2.94, 2.94, 2.95]}, "guest's moment, μB": 0.0, "relaxation volume, Å³": 26.7, "atoms around the guest (x y z from it, Å)": "Ti 1.21 -2.11 0.00; Ti -2.43 0.01 0.00; Ti 1.21 2.11 0.00; Si -1.47 -2.54 0.00; Si 2.94 0.00 0.00; Si -1.48 2.56 0.00; Ti -0.94 -1.62 2.52; Ti -0.94 -1.62 -2.52; Ti 1.87 0.00 -2.52; Ti 1.87 0.00 2.52; Ti -0.94 1.63 2.52; Ti -0.94 1.63 -2.52"}, "path": {"about": "Energies here are r²SCAN's with the quicker settings, over form A, which is the lowest with the final ones. These hops can be repeated without end, and each round advances the guest by 2.56 Å along [0 0 1] on average.", "forms": {"A": {"energy, eV": 0.0, "form": "The guest is on a site of Si, 0.01 Å from its centre. An atom of Si (3.1 Å from the guest) lies off the sites, 2.42 Å from an atom of Ti."}, "B": {"energy, eV": 1.26, "form": "The guest lies off the sites, 2.26 Å from the nearest."}}, "hops": [{"from": "B", "to": "B", "in which": "the guest moves 2.56 Å", "top, eV": 2.87}]}, "notes_on_the_results": {"doubts": ["The final run for another saddle fell 0.16 eV into another electronic or magnetic state, and the atoms weren't relaxed again."]}, "run_times": ["r²SCAN relaxation of the perfect supercell, in our DFT code (144 atoms): 132 s on 16 vCPUs (AMD EPYC).", "r²SCAN single points at the full cutoff, on the fine mesh with a search for lower electronic states, and on the coarse mesh, in our DFT code, 7 runs (144 to 145 atoms): 1,167 to 6,706 s each on 32 vCPUs (AMD EPYC, AMD EPYC 9755, Intel Xeon).", "single points in PBEsol, RPBE, optB86b-vdW, in our DFT code, 2 runs (144 to 145 atoms): 230 to 9,075 s each on 8 vCPUs (AMD EPYC, Intel Xeon).", "relaxations of a reference crystal or molecule in each functional, in our DFT code, 8 runs (2 to 16 atoms): 5 to 49 s each on 8 vCPUs (AMD EPYC).", "a search for forms and paths with the learned potential PET-OMat-S 1.0, which only proposes structures, 2 runs (145 atoms): 1,461 to 1,916 s each on 8 vCPUs (AMD EPYC).", "a stretch of the search for the lowest path, which is many r²SCAN relaxations and elastic bands, in our DFT code, 6 runs (145 atoms): 99 to 6,170 s each on 16 vCPUs (Intel Xeon)."]}